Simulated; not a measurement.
{"formula": "RaSrCaSeO6", "space_group": "F-43m", "property": "orbital make-up of the electronic states", "method": {"name": "r²SCAN, with Löwdin's projections of the states", "program": "our DFT code", "known_error": "In our tests on 61 crystals, our DFT code and VASP agreed within 0.05 eV on a centre and 1 point on a share nine times in ten, but another choice of orbitals often changes a share by 10 to 60% of itself, and typically moves a centre by 0.1 eV, or by 0.3 for an early metal's d and 0.7 for a metal's p."}, "notes": ["Our DFT code projects the states on free atoms' orbitals, made orthogonal by Löwdin's method, and our own script averages over energy, so counts and shares are approximate.", "A shell's centre is the mean energy of the middle 80% of its filled states, over all its element's atoms, and its marks are the means around their 10% and 90% points. Its count includes its share of the bonds, so a formally empty shell has one too.", "What a shell has below the lowest energy that is counted, as in the 2s bands of N, O and F, is left out, so its count can be short.", "Energies are from the valence-band top, and states are counted down to −12 eV. A shell may have gaps between its marks, so its centre is a mean and needn't be a level. Weight in a distant band can pull a mark far out, and the centre too.", "The shares of the highest filled and the lowest empty state are means over any states that are degenerate with them. Those within 0.3 eV can differ, since a flatter band nearby can outweigh that state.", "The empty d shells of Ra, Sr and Ca are projected on for the shares, and not for the counts.", "The d shells of Ra, Sr and Ca are wide enough to take in part of the neighbours' states, so their weight in the filled states can be too high.", "These states are calculated without spin–orbit coupling, which would split Se 4p.", "The remaining notes are on the crystal's structure and ground state.", "Nearly all the compounds of Ra from which the hull is built are copies of like elements' compounds, so a missing competing phase is likelier than usual.", "The gap in r²SCAN is typically 20 to 30% too narrow, by our tests."], "caution": "Some of these results are doubtful; see the notes after them.", "values": {"filled_shells": {"Se 4p": {"electrons_per_atom": 1.4, "centre_eV": -5.85, "lower_mark_eV": -6.1, "upper_mark_eV": -5.7}, "O 2p": {"electrons_per_atom": 5.1, "centre_eV": -2.06, "lower_mark_eV": -5.7, "upper_mark_eV": -0.4}}, "shares_within_0.3_eV_of_the_valence_band_top_percent": {"O 2p": 96, "Sr 4d": 1, "Ra 6d": 1, "the rest": 2}, "shares_within_0.3_eV_of_the_conduction_band_bottom_percent": {"O 2p": 45, "the rest": 54}, "shares_of_the_highest_filled_state_percent": {"O 2p": 99, "the rest": 1}, "shares_of_the_lowest_empty_state_percent": {"O 2p": 42, "the rest": 58}}, "structure": {"cell": {"a": 8.181}, "sites": [["Ra", "4a", 0, 0, 0], ["Sr", "4b", 0.5, 0.5, 0.5], ["Ca", "4c", 0.25, 0.25, 0.25], ["Se", "4d", 0.75, 0.75, 0.75], ["O", "24g", 0.5282, 0.25, 0.25]], "relaxed_in": "r²SCAN", "starting_structure": "a guess, made by putting other elements into another crystal's structure, with its cell estimated from like compounds, by learned potentials and a fit to DFT's volumes"}, "ground_state": {"method": "r²SCAN", "program": "our DFT code", "energy_above_hull_meV_per_atom": 35, "magnetic_order": "none"}, "notes_on_the_results": {"notes": ["The rest of the states lies in shells that aren't named, such as most elements' outer s, or in no orbital, as between the atoms. At the conduction-band bottom it is so large that the named shells are a poor description. Most metals' empty p shells aren't projected on, so their neighbours' counts and shares take in part of that weight."]}, "run_times": {"this_property": ["Our DFT code, r²SCAN single point with density of states, 2 runs (10 atoms, 6×6×6 k-mesh, 12×12×12 k-mesh for the density of states): 12 to 14 s each on 16 vCPUs (Intel Xeon).", "Of these, the runs added for the analysis of the shells (methods run: r²SCAN) used 3.2 vCPU-minutes.", "Of these, the runs added for the analysis of the band edges (methods run: r²SCAN) used 3.7 vCPU-minutes.", "A calculation may also rest on runs that weren't added for it."]}}